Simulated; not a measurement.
{"property": "nucleation of a metal on a surface: a small cluster, flat against heaped", "metal": "In", "atoms": 4, "substrate": "α-cristobalite SiO₂(101) with 2.4 OSiMe₃ and 2.4 OH per nm²", "series": ["In clusters on α-cristobalite SiO₂(101) with 2.4 OSiMe₃ and 2.4 OH per nm², by the number of atoms", "Clusters of 4 atoms on α-cristobalite SiO₂(101) with 2.4 OSiMe₃ and 2.4 OH per nm², by the metal", "Clusters of 4 In atoms, by the substrate"], "slab": "The slab was cut from the bulk crystal, with two sheets of tetrahedra. Its lowest layers are held at the bulk's places, and their cut bonds are capped with H. Its top was annealed with the learned potential PET-MAD-S 1.6, and r²SCAN+rVV10 then chose among several forms. SiMe₃ took the place of H in half of the silanols. Its cell has 160 atoms. The groups are crowded, and this is one of several ways to place them.", "method": "Plane-wave PAW DFT, with a dipole correction, a 2×2 k-mesh and 0.03 eV of Gaussian smearing, from which the energies are extrapolated to none. r²SCAN+rVV10 (cutoff 570 eV) chose the structures. PBEsol (510 eV) and rev-vdW-DF2 (510 eV) relaxed those again wherever they give a value, with no wider search. All are on r²SCAN+rVV10's lattice. HSE06+D3(BJ) (510 eV) gives single points on r²SCAN+rVV10's structures. In the DFT code each final energy had a search for lower electronic states with collinear spins, which doesn't try every magnetic order. There is no spin–orbit, zero-point or thermal term, and no vibrations were calculated. The free atom is in each method's lowest state, which needn't be the real atom's.", "search": "The learned potentials PET-MAD-S v1.6.0 and PET-OMat-S v1.0.0 (with D3) and a third one relaxed 542 random, grown and altered starts, some of them as deep as the lone adatom, and any that split or came within 4.3 Å of its periodic image was dropped. r²SCAN+rVV10 at 450 eV on a 1×1 k-mesh shifted off Γ began to relax 37 of their low structures, and went on with 8, of which 4 had the full settings. A potential also chose some of the relaxations' steps, but every structure here ends on DFT's own forces (at most 0.06 eV/Å, or 0.08 in the other relaxed methods).", "definitions": "A cluster is heaped if an atom sits on top of others, or stands over 1.2 Å above one and clearly further from the slab, so an upright one counts. Any other is called flat, and can be tilted, puckered or even three-dimensional. Either may be a saddle. One under which a bond of the slab has parted counts apart, as reacted. Reactions, alloying and defects weren't searched for. But for their difference, the energies are of the lower of flat and heaped, and a positive binding is a gain.", "known_errors": "This method missed our own marks against measurements. In r²SCAN+rVV10, dimers' binding on metals had a median error of 47% (0.09 eV; always guessing the measured median gives 34%), too strong in 6 of 14, with the right sign in 10 of 11 changes over 0.1 eV. Lone atoms' binding, nearly all on metals, had a median error of 26% (0.53 eV; always guessing the measured median gives 15%), too strong in 21 of 26, with the right sign in 48 of 62 changes over 0.1 eV. Whether the flat cluster of six is the lower gave the observed wetting in 50 of 59 pairs, and wrongly said 'wets' in 9 and 'does not wet' in 0, while guessing that metals alone are wetted gets 50. No nitride, silica or passivated face was among these. A search of twice the effort from another seed, on 25 random pairs of this sort, ended over 0.1 eV lower for 8 of 129 structures and as much higher for 1 (by at most 1.2 eV, or 11% of that one's binding against free atoms). It found 6 forms that the first hadn't, and missed 3. With a denser mesh (and a metal one layer thicker) or a wider sheet, the binding per atom of 12 clusters of four against free atoms moved by at most 0.09 eV (2%). Heaped less flat moved by at most 0.11 eV (10% of its mean size), but for one case whose new search missed the lowest heap, by 2.0 eV.", "doubts": ["Some of these results are doubtful; see the notes after them."], "note": "Its flat form's atoms differ in height by 1.1 Å, so that form isn't a level layer. Its heaped form reaches 3.4 Å deeper than the flat one, into the surface or a hollow of it, and so isn't a mound on top.", "energies_eV": {"heaped less flat, for the whole cluster (positive if flat is lower)": {"r²SCAN+rVV10": -0.21, "PBEsol": 0.0, "rev-vdW-DF2": -0.12, "HSE06+D3(BJ)": -0.31}, "binding per atom, against lone adatoms": {"r²SCAN+rVV10": 0.78, "PBEsol": 0.93, "rev-vdW-DF2": 0.8, "HSE06+D3(BJ)": 0.64}, "binding of the last atom, against a lone adatom": {"r²SCAN+rVV10": 1.31, "PBEsol": 1.71, "rev-vdW-DF2": 1.39}, "binding per atom, against free atoms": {"r²SCAN+rVV10": 1.44, "PBEsol": 1.44, "rev-vdW-DF2": 1.35, "HSE06+D3(BJ)": 1.47}, "binding against two clusters, of 2 and 2 atoms": {"r²SCAN+rVV10": 1.85, "PBEsol": 2.27, "rev-vdW-DF2": 1.84, "HSE06+D3(BJ)": 1.37}}, "agreement_on_the_sign": {"heaped less flat, for the whole cluster (positive if flat is lower)": "too close to tell, as a value is within 0.05 eV of zero", "binding per atom, against lone adatoms": "all 4 methods agree"}, "structures_in_r²SCAN+rVV10": {"surface_cell_ang": [[12.86, 0.0], [-2.05, 12.69]], "flat": {"shape": "planar", "raised_atoms": 0, "distances_between_neighbours_ang": [2.88, 2.89, 2.92, 2.94], "each_atom's_nearest_in_the_slab_ang": ["H 3.08, H 3.45", "H 3.35", "H 3.20", "H 3.12"], "heights_over_the_clean_slab's_highest_atom_but_H_ang": [3.19, 2.09, 3.1, 2.18], "largest_move_of_a_slab_atom_but_H_ang": 0.1, "bader_charge_e": 0.1, "atoms'_Hirshfeld_moments_muB": [0.4, 0.4, 0.5, 0.5], "moment_of_the_cell_muB": 2.0, "highest_filled_and_lowest_empty_level_on_the_mesh_from_the_vacuum_eV": [-4.1, -3.57], "binding_within_the_cluster_lifted_off_and_frozen_eV": 5.14, "binding_of_that_frozen_cluster_to_the_slab_eV": 0.42, "distance_to_its_periodic_image_ang": 9.1, "atoms_from_its_middle_ang": ["In 1.92 0.60 0.55", "In -1.91 -0.61 -0.55", "In -0.75 1.84 0.46", "In 0.74 -1.83 -0.46"], "nearest_slab_atoms_ang": ["H 3.34 2.02 -1.79", "H 1.22 -3.77 -2.86", "H -1.26 1.88 -2.70", "H -1.30 -2.02 -3.53", "H -4.20 0.39 -2.90", "H 3.64 0.40 -2.43", "H 0.52 4.27 -1.64", "H -3.51 -2.99 -2.66"]}, "heaped": {"shape": "planar", "raised_atoms": 2, "distances_between_neighbours_ang": [2.86, 2.92, 2.93, 2.95], "each_atom's_nearest_in_the_slab_ang": ["H 2.86, H 2.86, O 3.25, H 3.27", "H 3.21", "H 2.85, H 2.93, H 2.94, H 3.02", "H 4.14"], "heights_over_the_clean_slab's_highest_atom_but_H_ang": [-1.33, 1.36, 0.13, 2.77], "largest_move_of_a_slab_atom_but_H_ang": 0.55, "bader_charge_e": 0.22, "atoms'_Hirshfeld_moments_muB": [0.3, 0.5, 0.4, 0.5], "moment_of_the_cell_muB": 2.0, "highest_filled_and_lowest_empty_level_on_the_mesh_from_the_vacuum_eV": [-4.12, -3.45], "binding_within_the_cluster_lifted_off_and_frozen_eV": 5.13, "binding_of_that_frozen_cluster_to_the_slab_eV": 0.63, "distance_to_its_periodic_image_ang": 9.7, "atoms_from_its_middle_ang": ["In -0.55 0.37 -2.06", "In -1.68 0.80 0.63", "In 1.71 -0.78 -0.60", "In 0.52 -0.38 2.04"], "nearest_slab_atoms_ang": ["H 1.89 -0.29 -3.41", "H -0.21 3.19 -1.74", "H 4.23 0.61 -1.12", "H -0.09 -2.85 -1.66", "H 2.42 2.15 -0.62", "H -2.38 -2.03 -0.70", "O -1.53 2.74 -4.06"]}}, "states_in_HSE06+D3(BJ)": {"flat": {"moment_of_the_cell_muB": 2.0, "highest_filled_and_lowest_empty_level_on_the_mesh_from_the_vacuum_eV": [-4.16, -3.36]}, "heaped": {"moment_of_the_cell_muB": 2.0, "highest_filled_and_lowest_empty_level_on_the_mesh_from_the_vacuum_eV": [-4.17, -3.21]}, "clean slab": {"band_edges_from_the_vacuum_on_a_2x2_mesh_through_Gamma_eV": [-7.51, -0.78]}, "D3's_part_of_heaped_less_flat_which_can_jump_with_coordination_eV": -0.51}, "lone_adatom": {"binding_against_the_free_atom_eV": {"r²SCAN+rVV10": 0.67, "PBEsol": 0.52, "rev-vdW-DF2": 0.56, "HSE06+D3(BJ)": 0.83}, "in_r²SCAN+rVV10": {"each_atom's_nearest_in_the_slab_ang": ["H 2.57, O 2.63"], "heights_over_the_clean_slab's_highest_atom_but_H_ang": [-1.45], "largest_move_of_a_slab_atom_but_H_ang": 0.52, "bader_charge_e": 0.23, "atoms'_Hirshfeld_moments_muB": [0.6], "moment_of_the_cell_muB": 1.0, "highest_filled_and_lowest_empty_level_on_the_mesh_from_the_vacuum_eV": [-2.75, -1.45]}}, "free_atom's_unpaired_electrons": {"r²SCAN+rVV10": 1.0, "PBEsol": 1.0, "rev-vdW-DF2": 1.0, "HSE06+D3(BJ)": 1.0}, "clean_slab_in_r²SCAN+rVV10": {"band_edges_from_the_vacuum_on_a_2x2_mesh_through_Gamma_eV": [-6.86, -0.93]}, "other_runs": "Those of the lone adatom, the clean slab and the other references are in this pair's record of two atoms, and each smaller cluster's in its own.", "notes_on_the_results": {"doubts": ["The lone adatom lies 1.4 Å below the slab's highest atom but H, and so in the surface or a hollow of it.", "Under the heaped cluster of 3, a slab atom over 4.5 Å away moved by 0.9 Å, so its energy may include a change of the surface itself.", "An atom of the heaped cluster of 3 lies 1.2 Å below the slab's highest atom but H, and so in the surface or a hollow of it.", "Under the heaped cluster, a slab atom over 4.5 Å away moved by 0.6 Å, so its energy may include a change of the surface itself.", "An atom of the heaped cluster lies 1.3 Å below the slab's highest atom but H, and so in the surface or a hollow of it.", "In r²SCAN+rVV10 the lone adatom has sunk into the surface, while 3 of the 4 atoms of the cluster that the energies use lie over 1.5 Å higher. So its bindings against lone adatoms include the cost of bringing those up, and don't say how atoms bind when they meet on top of the surface."]}, "run_times": ["relaxations with a learned potential, and not DFT, 5 runs (164 atoms): 2 to 31 s each on one shared H100.", "search for a cluster's structures on the learned potential PET-MAD-S v1.6.0 (164 atoms): 1,737 s on 8 vCPUs (AMD EPYC).", "search for a cluster's structures on the learned potential PET-OMat-S v1.0.0 (164 atoms): 1,806 s on 8 vCPUs (AMD EPYC).", "r²SCAN+rVV10 points of a first look at a cluster, in the DFT code, 7 runs (164 atoms): 13 to 20 s each on one H100.", "r²SCAN+rVV10 points of a first look at a cluster (first steps chosen on PET-MAD-S v1.6.0, corrected to them), in the DFT code, 15 runs (164 atoms): 21 to 42 s each on one H100.", "r²SCAN+rVV10 points of a first look at a cluster (first steps chosen on PET-OMat-S v1.0.0, corrected to them), in the DFT code, 15 runs (164 atoms): 19 to 36 s each on one H100.", "r²SCAN+rVV10 points that relax a cluster, in the DFT code, 5 runs (164 atoms): 15 to 52 s each on one H100.", "r²SCAN+rVV10 points that relax a cluster (first steps chosen on PET-MAD-S v1.6.0, corrected to them), in the DFT code, 3 runs (164 atoms): 19 to 48 s each on one H100.", "r²SCAN+rVV10 points that relax a cluster, with the search for lower states, in the DFT code, 3 runs (164 atoms): 36 to 80 s each on one H100.", "r²SCAN+rVV10 points that relax a cluster, with the search for lower states (first steps chosen on PET-MAD-S v1.6.0, corrected to them), in the DFT code (164 atoms): 66 s on one H100.", "search for a cluster's structures at the lone adatom's depth, on the learned potential PET-MAD-S v1.6.0, 2 runs (164 atoms): 335 to 838 s each on 16 vCPUs (AMD EPYC, Intel Xeon).", "search for a cluster's structures at the lone adatom's depth, on the learned potential PET-OMat-S v1.0.0, 2 runs (164 atoms): 408 to 795 s each on 16 vCPUs (AMD EPYC, Intel Xeon).", "PBEsol points that relax a cluster, with the search for lower states, in the DFT code, 2 runs (164 atoms): 32 to 37 s each on one H100.", "rev-vdW-DF2 points that relax a cluster, with the search for lower states, in the DFT code, 2 runs (164 atoms): 36 to 37 s each on one H100.", "HSE06+D3(BJ) single point of a cluster on its slab, with the search for lower states, in the DFT code, 2 runs (164 atoms): 121 to 130 s each on one H100.", "r²SCAN+rVV10 single points of a cluster lifted off its slab, with the search for lower states, in the DFT code, 2 runs (4 atoms): 13 s each on one H100."]}